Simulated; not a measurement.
{"property": "nucleation of a metal on a surface: a small cluster, flat against heaped", "metal": "Ta", "atoms": 4, "substrate": "Rh(111)", "series": ["Ta clusters on Rh(111), by the number of atoms", "Clusters of 4 atoms on Rh(111), by the metal", "Clusters of 4 Ta atoms, by the substrate"], "slab": "The slab was cut from the bulk crystal, and its lowest 32 atoms are held. Its cell has 64 atoms.", "method": "Plane-wave PAW DFT, with a dipole correction, a 3×3 k-mesh and 0.15 eV of Gaussian smearing, from which the energies are extrapolated to none. PBEsol (cutoff 420 eV) chose the structures. r²SCAN+rVV10 (450 eV) and RPBE (420 eV) relaxed those again wherever they give a value, with no wider search. Each of these has its own lattice constant. In the DFT code each final energy had a search for lower electronic states with collinear spins, which doesn't try every magnetic order. There is no spin–orbit, zero-point or thermal term, and no vibrations were calculated. The free atom is in each method's lowest state, which needn't be the real atom's.", "search": "The learned potentials PET-MAD-S v1.6.0 and PET-OMat-S v1.0.0 (with D3) relaxed 200 random, grown and altered starts, and any that split or came within 4.3 Å of its periodic image was dropped. PBEsol at 420 eV on a 2×2 k-mesh shifted off Γ began to relax 15 of their low structures, and went on with 6, of which 3 had the full settings. A potential also chose some of the relaxations' steps, but every structure here ends on DFT's own forces (at most 0.06 eV/Å, or 0.08 in the other relaxed methods).", "definitions": "A cluster is heaped if an atom sits on top of others, or stands over 1.2 Å above one and clearly further from the slab, so an upright one counts. Any other is called flat, and can be tilted, puckered or even three-dimensional. Either may be a saddle. One under which a bond of the slab has parted counts apart, as reacted. Reactions, alloying and defects weren't searched for. But for their difference, the energies are of the lower of flat and heaped, and a positive binding is a gain.", "known_errors": "This method missed our own marks against measurements. In r²SCAN+rVV10, dimers' binding on metals had a median error of 47% (0.09 eV; always guessing the measured median gives 34%), too strong in 6 of 14, with the right sign in 10 of 11 changes over 0.1 eV. Lone atoms' binding, nearly all on metals, had a median error of 26% (0.53 eV; always guessing the measured median gives 15%), too strong in 21 of 26, with the right sign in 48 of 62 changes over 0.1 eV. Whether the flat cluster of six is the lower gave the observed wetting in 50 of 59 pairs, and wrongly said 'wets' in 9 and 'does not wet' in 0, while guessing that metals alone are wetted gets 50. No nitride, silica or passivated face was among these. A search of twice the effort from another seed, on 25 random pairs of this sort, ended over 0.1 eV lower for 8 of 129 structures and as much higher for 1 (by at most 1.2 eV, or 11% of that one's binding against free atoms). It found 6 forms that the first hadn't, and missed 3. With a denser mesh (and a metal one layer thicker) or a wider sheet, the binding per atom of 12 clusters of four against free atoms moved by at most 0.09 eV (2%). Heaped less flat moved by at most 0.11 eV (10% of its mean size), but for one case whose new search missed the lowest heap, by 2.0 eV.", "doubts": ["Some of these results are doubtful; see the notes after them."], "energies_eV": {"heaped less flat, for the whole cluster (positive if flat is lower)": {"PBEsol": 1.55, "r²SCAN+rVV10": 1.61, "RPBE": 1.28}, "binding per atom, against lone adatoms": {"PBEsol": -0.26, "r²SCAN+rVV10": -0.24, "RPBE": -0.26}, "binding of the last atom, against a lone adatom": {"PBEsol": -0.21, "r²SCAN+rVV10": -0.09, "RPBE": -0.18}, "energy per atom over the bulk metal": {"PBEsol": 0.49, "r²SCAN+rVV10": 0.46, "RPBE": 0.47}, "binding per atom, against free atoms": {"PBEsol": 8.44, "r²SCAN+rVV10": 7.85, "RPBE": 7.01}, "binding against two clusters, of 2 and 2 atoms": {"PBEsol": -0.19, "r²SCAN+rVV10": -0.1, "RPBE": -0.24}}, "agreement_on_the_sign": {"heaped less flat, for the whole cluster (positive if flat is lower)": "all 3 methods agree", "binding per atom, against lone adatoms": "all 3 methods agree"}, "structures_in_PBEsol": {"surface_cell_ang": [[10.69, 0.0], [5.35, 9.26]], "flat": {"shape": "planar", "raised_atoms": 0, "distances_between_neighbours_ang": [2.71, 3.18, 3.18, 3.27, 3.27], "each_atom's_nearest_in_the_slab_ang": ["Rh 2.40, Rh 2.41", "Rh 2.40, Rh 2.41", "Rh 2.32, Rh 2.32, Rh 2.47", "Rh 2.35, Rh 2.35, Rh 2.41"], "heights_over_the_clean_slab's_highest_atom_but_H_ang": [1.94, 1.94, 1.94, 1.89], "largest_move_of_a_slab_atom_but_H_ang": 0.26, "bader_charge_e": 3.17, "atoms'_Hirshfeld_moments_muB": [0.0, 0.0, 0.0, 0.0], "moment_of_the_cell_muB": 0.0, "work_function_eV": 3.5, "binding_within_the_cluster_lifted_off_and_frozen_eV": 10.96, "binding_of_that_frozen_cluster_to_the_slab_eV": 22.8, "distance_to_its_periodic_image_ang": 6.3, "atoms_from_its_middle_ang": ["Ta -1.36 -0.03 0.01", "Ta 1.35 -0.02 0.01", "Ta 0.00 2.95 0.02", "Ta 0.00 -2.90 -0.04"], "nearest_slab_atoms_ang": ["Rh -1.45 2.36 -1.70", "Rh 1.45 2.36 -1.70", "Rh 1.44 -2.17 -1.74", "Rh -1.44 -2.17 -1.74", "Rh -2.79 0.12 -1.91", "Rh 2.79 0.12 -1.91", "Rh 0.00 0.14 -1.98", "Rh 0.00 -4.57 -1.79", "Rh 0.00 4.70 -1.73"]}, "heaped": {"shape": "three-dimensional", "raised_atoms": 1, "distances_between_neighbours_ang": [2.55, 2.55, 2.55, 2.96, 2.96, 2.96], "each_atom's_nearest_in_the_slab_ang": ["Rh 2.46, Rh 2.49, Rh 2.49", "Rh 2.46, Rh 2.49, Rh 2.49", "Rh 2.46, Rh 2.49, Rh 2.49", "Rh 4.08"], "heights_over_the_clean_slab's_highest_atom_but_H_ang": [2.0, 2.0, 2.0, 3.9], "largest_move_of_a_slab_atom_but_H_ang": 0.16, "bader_charge_e": 2.31, "atoms'_Hirshfeld_moments_muB": [0.0, 0.0, 0.0, 0.5], "moment_of_the_cell_muB": 0.8, "work_function_eV": 3.75, "binding_within_the_cluster_lifted_off_and_frozen_eV": 17.27, "binding_of_that_frozen_cluster_to_the_slab_eV": 14.94, "distance_to_its_periodic_image_ang": 7.7, "atoms_from_its_middle_ang": ["Ta -1.48 0.85 -0.47", "Ta 0.00 -1.71 -0.47", "Ta 1.48 0.85 -0.47", "Ta 0.00 0.00 1.42"], "nearest_slab_atoms_ang": ["Rh 2.73 1.58 -2.46", "Rh 0.00 -3.16 -2.46", "Rh -2.74 1.58 -2.46", "Rh -1.39 -0.80 -2.33", "Rh 0.00 1.61 -2.33", "Rh 1.39 -0.80 -2.33"]}}, "lone_adatom": {"binding_against_the_free_atom_eV": {"PBEsol": 8.7, "r²SCAN+rVV10": 8.09, "RPBE": 7.26}, "in_PBEsol": {"each_atom's_nearest_in_the_slab_ang": ["Rh 2.32, Rh 2.32, Rh 2.33"], "heights_over_the_clean_slab's_highest_atom_but_H_ang": [1.73], "largest_move_of_a_slab_atom_but_H_ang": 0.14, "bader_charge_e": 1.04, "atoms'_Hirshfeld_moments_muB": [0.0], "moment_of_the_cell_muB": 0.0, "work_function_eV": 4.36}}, "free_atom's_unpaired_electrons": {"PBEsol": 3.0, "r²SCAN+rVV10": 3.0, "RPBE": 3.0}, "bulk_metal_cohesive_energy_eV": {"PBEsol": 8.93, "r²SCAN+rVV10": 8.31, "RPBE": 7.48}, "clean_slab_in_PBEsol": {"work_function_eV": 5.29}, "other_runs": "Those of the lone adatom, the clean slab and the other references are in this pair's record of two atoms, and each smaller cluster's in its own.", "notes_on_the_results": {"doubts": ["The clean slab is magnetic in r²SCAN+rVV10, which may be an artefact, and the energies there include whatever of that magnetism the metal quenches."]}, "run_times": ["search for a cluster's structures on the learned potential PET-MAD-S v1.6.0 (68 atoms): 494 s on 8 vCPUs (AMD EPYC).", "search for a cluster's structures on the learned potential PET-OMat-S v1.0.0 (68 atoms): 247 s on 8 vCPUs (AMD EPYC).", "PBEsol points of a first look at a cluster (first steps chosen on PET-MAD-S v1.6.0, corrected to them), in the DFT code, 6 runs (68 atoms): 66 to 96 s each on 8 vCPUs (AMD EPYC, AMD EPYC 9755, Intel Xeon).", "PBEsol points of a first look at a cluster (first steps chosen on PET-OMat-S v1.0.0, corrected to them), in the DFT code, 9 runs (68 atoms): 68 to 271 s each on 8 vCPUs (AMD EPYC, Intel Xeon).", "PBEsol points that relax a cluster (first steps chosen on PET-MAD-S v1.6.0, corrected to them), in the DFT code (68 atoms): 47 s on 8 vCPUs (AMD EPYC).", "PBEsol points that relax a cluster (first steps chosen on PET-OMat-S v1.0.0, corrected to them), in the DFT code, 2 runs (68 atoms): 247 to 357 s each on 8 vCPUs (Intel Xeon).", "PBEsol points that relax a cluster, with the search for lower states (first steps chosen on PET-MAD-S v1.6.0, corrected to them), in the DFT code (68 atoms): 572 s on 16 vCPUs (AMD EPYC).", "PBEsol points that relax a cluster, with the search for lower states (first steps chosen on PET-OMat-S v1.0.0, corrected to them), in the DFT code, 2 runs (68 atoms): 370 to 1,049 s each on 16 vCPUs (AMD EPYC).", "r²SCAN+rVV10 points that relax a cluster, with the search for lower states (first steps chosen on PET-MAD-S v1.6.0, corrected to them), in the DFT code (68 atoms): 1,935 s on 16 vCPUs (Intel Xeon).", "RPBE points that relax a cluster, with the search for lower states (first steps chosen on PET-MAD-S v1.6.0, corrected to them), in the DFT code (68 atoms): 729 s on 16 vCPUs (AMD EPYC).", "PBEsol single points of a cluster lifted off its slab, with the search for lower states, in the DFT code, 2 runs (4 atoms): 59 to 350 s each on 8 vCPUs (AMD EPYC, Intel Xeon).", "r²SCAN+rVV10 points that relax a cluster, with the search for lower states (first steps chosen on PET-OMat-S v1.0.0, corrected to them), in the DFT code (68 atoms): 1,816 s on 16 vCPUs (Intel Xeon).", "RPBE points that relax a cluster, with the search for lower states (first steps chosen on PET-OMat-S v1.0.0, corrected to them), in the DFT code (68 atoms): 486 s on 16 vCPUs (AMD EPYC)."]}